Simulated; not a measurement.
{"material": "Pm-3m ZrRh₃(100) on Pca2₁ Bi₂MoO₆(110)", "family": "metals on semiconductors and insulators", "design": {"substrate": "Bi2MoO6", "film": "ZrRh3", "fit": 1}, "method": "One abrupt interface between two stoichiometric slabs in vacuum, at 0 K, with the film strained to the substrate. Indices are on the axes of each space group's standard setting. Each crystal was relaxed beforehand in r²SCAN+rVV10 in VASP. The learned potential PET-MAD ranked its faces and endings, and with D3 chose the arrangement, and but for magnetic metals and some other magnets set the film's thinning and inner displacements and each slab's far face, which DFT holds as they are. r²SCAN+rVV10 in our DFT code (PAW, 480 eV, dipole correction) relaxed up to 6 Å on each side of the interface, and the same atoms of each slab alone, for up to three pairs of endings. The values are those of the pair with the highest work of separation less the cost of its two cuts, which is the potential's less what the bare slabs gain in DFT. Band edges are those of the unstrained bulk crystals in HSE06, plus any spin–orbit shift from r²SCAN in VASP, lined up by the atoms' potentials in each slab's middle, and followed to the interface along any field there.", "check_against_measurements": {"summary": "The barriers were compared with published measurements on 249 pairs, whatever face was measured and with a pair's two barriers related by its measured gap, and were 0.45 eV off for electrons and 0.53 for holes (root mean square), with the largest misses on wide gaps. Their differences between two substrates under one metal beat predicting none, though for electrons only narrowly without the gaps of over 5 eV, but those between two metals on one substrate didn't: they were 0.44 eV off against 0.38, though 70% of those measured at 0.2 eV or more had the right sign. The works were compared with those of 62 pairs, mostly from liquid drops on ceramics or glass and then raised by 28% (the median by which the solid metals' calculated surface energies exceed their liquids' measured surface tensions), and were 0.76 J/m² too high on average, most of all on nitrides, SiC and diamond, and their differences were worse than predicting none (1.04 against 0.54 J/m²). The dipole is unchecked. Where two metals' barriers were calculated to differ by 0.65 eV or more, the measured difference was typically a third of that, so a ranking of metals is the calculation's, and may not hold in real contacts. The 25 electron barriers that were calculated at 0.6 eV or less, with 1.5 eV or more for holes, were 0.5 eV too low on average. About a fifth of the library was added after this comparison: most of its magnets, ordered alloys and semimetals, every crystal of over 24 atoms, and those with Pr, Nd or a noble gas. Eleven electron barriers with those metals, seven of them Cr's, were then 0.77 eV off, or 0.43 without Cr on BN, which was 2.2 eV too low. Three more were stopped unfinished.", "properties": {"electron barrier": {"bar": "missed, with an error in a change of substrate of 0.63 eV, against a bar of 0.40 and 1.31 for predicting no change", "least_change_taken_as_resolved": "0.65 eV"}, "hole barrier": {"bar": "missed, with an error in a change of substrate of 0.80 eV, against a bar of 0.40 and 1.71 for predicting no change", "least_change_taken_as_resolved": "0.8 eV"}}, "failed": {"a barrier's change between two metals on one substrate": "an error of 0.44 eV, against a bar of 0.40 and 0.38 for predicting no change", "work of separation": "an error in a change of 1.04 J/m², against a bar of 0.45 and 0.54 for predicting no change"}}, "known_limit": "Against measurements of liquid metals on crystals with a gap, this method's works of separation did worse than predicting no change. They are those of ideal, clean faces, and can be many times the measured ones, above all on diamond, SiC and nitrides.", "warnings": ["Only those faces of Bi₂MoO₆ that have small cells were tried, so it may have one of lower energy.", "Nothing tests how far the two crystals would react in time, or whether this interface could be grown. Other faces, endings or oxygen contents can give very different values."], "caution": "Some of these results are doubtful; see the notes after them.", "substrate": {"formula": "Bi2MoO6", "space_group": "Pca2_1", "lattice_lengths_A": [5.474, 16.184, 5.473], "face": "(110)", "cells_in_the_ending": 1, "outer_planes_before_relaxing": "Bi₂O₃, O₃ at 0.9 Å, Mo₂O₃ at 1.1 Å, Bi₂O₂ at 2.0 Å", "on_the_relaxed_bare_face": "each element's outermost atom lies at a depth of 0.0 Å for O, 0.6 Å for Bi and 1.3 Å for Mo", "hse06_gap_eV": 3.05, "r2scan_rvv10_gap_without_spin_orbit_coupling_eV": 2.25, "spin_orbit_coupling_included": true, "bare_ionisation_energy_eV": 6.97, "bare_electron_affinity_eV": 3.92}, "film": {"formula": "ZrRh3", "space_group": "Pm-3m", "lattice_lengths_A": [3.922, 3.922, 3.922], "face": "(100)", "cells_in_the_ending": 1, "outer_planes_before_relaxing": "ZrRh, Rh₂ at 2.0 Å", "on_the_relaxed_bare_face": "each element's outermost atom lies at a depth of 0.0 Å for Rh and 0.1 Å for Zr", "note": "The lattice lengths are the unstrained crystal's, and the bare levels the strained film's.", "bare_work_function_eV": 4.56}, "fit": "6 cells of ZrRh₃(100) on 1 of Bi₂MoO₆(110), with [011] along [001], in 93.5 Å² and 216 atoms; the film is strained by +2.7% and −1.3% in the plane and −0.5% along its normal", "values": {"electron_barrier_eV": 0.3, "hole_barrier_eV": 2.75, "work_of_separation_J_per_m2": 1.96, "shortest_distance_across_A": 2.06, "interface_dipole_eV": 0.34}, "standard_errors": {"work_of_separation_J_per_m2": 0.02, "electron_barrier_eV": 0.05, "hole_barrier_eV": 0.05, "interface_dipole_eV": 0.15, "shortest_distance_across_A": 0.02}, "definitions": {"electron_barrier_eV": "The substrate's conduction edge less the Fermi level.", "hole_barrier_eV": "The Fermi level less the substrate's valence edge.", "work_of_separation_J_per_m2": "The energy to part the interface into two relaxed slabs, with the film still strained.", "shortest_distance_across_A": "The shortest distance between an atom of the substrate and one of the film.", "interface_dipole_eV": "How far joining raises the film's levels against the substrate's, from where a common vacuum level puts them.", "standard_errors": "Rough allowances for tied endings, a field in a slab, charge in r²SCAN's bands or a semimetal's gap on the k-mesh. They aren't statistical, and leave out the method's own error."}, "search": ["the learned potential PET-MAD, with D3's dispersion, relaxed 32 placings of 4 pairs of endings, and has a work of separation of 2.01 J/m² for this one", "Bi₂MoO₆ ends, before relaxing and in one cell of its face, in Bi₂O₃, O₃ at 0.9 Å, Mo₂O₃ at 1.1 Å, Bi₂O₂ at 2.0 Å", "ZrRh₃ ends, before relaxing and in one cell of its face, in ZrRh, Rh₂ at 2.0 Å"], "other_endings": ["in the same DFT with Bi₂MoO₆ ending in O₂, Bi₂O at 0.7 Å, Mo₂O₅ at 1.6 Å, O at 1.9 Å (the cut goes through a plane of Bi₂O₃, and leaves it partly filled, with O₂), which ranks 0.04 J/m² behind: electron barrier 0.41 eV, hole barrier 2.64 eV, dipole +0.04 eV and work of separation 1.93 J/m², with a bare ionisation energy of 7.16 eV for Bi₂MoO₆ and Zr–O nearest across (its joined cell's furthest atom, of O, moved 1.69 Å; less sure, for a rearranged joined cell)", "in the same DFT with ZrRh₃ ending in Rh₂, ZrRh at 2.0 Å, which ranks 0.60 J/m² behind: electron barrier 0.54 eV, hole barrier 2.51 eV, dipole +0.34 eV and work of separation 1.34 J/m², with a bare work function of 4.80 eV for ZrRh₃ and Rh–O nearest across (its joined cell's furthest atom, of O, moved 1.67 Å; less sure, for a rearranged joined cell)", "another pair of endings ties with the first, in this ranking or in the potential's alone, so its values could have come first"], "bonding": "shortest distance across 2.06 Å (Rh–O, the film's atom first); contacts within 1.17 times their covalent radii and 0.7 Å of both atoms' shortest: Rh–O 6.4 per nm² at 2.06–2.27 Å, Zr–O 7.5 per nm² at 2.06–2.40 Å, Rh–Bi 2.1 per nm² at 2.67–2.86 Å", "structure": {"cell_A": [[5.473, 0.0, 0.0], [0.0, 17.085, 0.0], [0.0, 0.0, 44.8]], "symbols": "O Bi O O Bi O O O O Mo Mo O O Bi O Bi O O O O Bi O Bi O O Mo Mo O O O O Bi O O Bi O O Bi O O Bi O O O O Mo Mo O O Bi O Bi O O O O Bi O Bi O O Mo Mo O O O O Bi O O Bi O O Bi O O Bi O O O O Mo Mo O O Bi O Bi O O O O Bi O Bi O O Mo Mo O O O O Bi O O Bi O O Bi O O Bi O O O O Mo Mo O O Bi O Bi O O O O Bi O Bi O O Mo Mo O O O O Bi O O Bi O Rh Rh Zr Rh Rh Rh Zr Rh Rh Rh Zr Rh Rh Rh Zr Rh Rh Rh Zr Rh Rh Rh Zr Rh Rh Rh Zr Rh Rh Rh Zr Rh Rh Rh Zr Rh Rh Rh Zr Rh Rh Rh Zr Rh Rh Rh Zr Rh Rh Rh Zr Rh Rh Rh Zr Rh Rh Rh Zr Rh Rh Rh Zr Rh Rh Rh Zr Rh Rh Rh Zr Rh", "substrate_atoms": 144, "positions_from_the_learned_potential_A": [[3.95, 1.25, 6.98], [2.6, 7.65, 7.23], [0.7, 9.06, 6.64], [3.9, 10.59, 7.15], [2.86, 15.9, 7.3], [0.78, 16.94, 7.69], [4.26, 14.31, 7.94], [1.36, 6.09, 7.88], [1.61, 14.32, 8.03], [5.38, 1.45, 7.95], [5.33, 9.98, 7.9], [3.96, 6.14, 8.1], [0.59, 2.97, 7.45], [2.7, 4.42, 8.61], [0.62, 11.4, 8.7], [2.9, 12.71, 8.81], [1.98, 8.91, 8.9], [1.85, 1.68, 9.37], [4.66, 8.85, 9.15], [4.66, 1.55, 9.61], [0.11, 15.01, 9.48], [3.3, 16.39, 9.34], [5.4, 6.49, 9.7], [3.24, 7.25, 10.54], [1.55, 4.79, 10.39], [2.8, 0.76, 10.49], [2.84, 9.03, 10.52], [4.36, 13.39, 10.48], [4.23, 4.69, 10.42], [1.62, 13.36, 10.56], [3.43, 10.75, 10.59], [0.11, 11.79, 11.33], [1.58, 17.01, 11.45], [3.25, 2.13, 11.61], [5.46, 3.14, 11.5], [1.46, 9.11, 11.61], [4.28, 16.8, 11.97], [2.75, 5.55, 12.13], [0.51, 6.68, 12.21], [4.2, 8.82, 12.24], [2.81, 14.09, 12.32], [0.6, 14.98, 12.84], [4.35, 12.48, 13.08], [1.55, 3.98, 13.08], [1.61, 12.45, 13.15], [0.1, 16.74, 13.17], [0.1, 8.21, 13.17], [4.28, 3.95, 13.18], [0.51, 1.45, 13.33], [2.75, 2.34, 13.91], [0.6, 9.81, 13.98], [2.81, 10.82, 14.11], [2.03, 7.6, 14.11], [2.03, 16.65, 14.28], [4.77, 7.45, 14.56], [4.77, 16.5, 14.73], [0.08, 13.28, 14.74], [3.34, 14.29, 14.86], [0.02, 4.67, 14.94], [3.25, 5.56, 15.51], [1.55, 3.07, 15.66], [2.84, 15.89, 15.67], [2.84, 7.36, 15.68], [4.35, 11.65, 15.69], [4.28, 3.03, 15.76], [1.61, 11.63, 15.76], [3.34, 9.12, 16.0], [0.08, 10.01, 16.52], [1.47, 15.28, 16.61], [3.25, 0.34, 16.63], [0.02, 1.39, 16.72], [1.47, 7.28, 16.79], [4.2, 15.07, 17.24], [2.75, 3.87, 17.31], [0.51, 4.92, 17.4], [4.2, 7.06, 17.42], [2.81, 12.34, 17.51], [0.6, 13.22, 18.03], [4.35, 10.72, 18.26], [1.55, 2.23, 18.27], [1.61, 10.7, 18.34], [0.1, 14.98, 18.35], [0.1, 6.46, 18.36], [4.28, 2.2, 18.37], [0.51, 16.78, 18.52], [2.75, 0.59, 19.09], [0.6, 8.05, 19.17], [2.81, 9.07, 19.29], [2.03, 5.85, 19.3], [2.03, 14.9, 19.47], [4.77, 5.7, 19.75], [4.77, 14.74, 19.92], [0.08, 11.52, 19.92], [3.34, 12.54, 20.05], [0.02, 2.92, 20.12], [3.25, 3.81, 20.7], [1.55, 1.31, 20.85], [2.84, 14.14, 20.86], [2.84, 5.61, 20.86], [4.35, 9.9, 20.88], [4.28, 1.28, 20.95], [1.61, 9.87, 20.95], [3.34, 7.37, 21.19], [5.46, 8.24, 21.7], [1.43, 13.52, 21.76], [3.22, 15.68, 21.9], [5.42, 16.72, 21.89], [1.38, 5.43, 21.86], [4.19, 13.31, 22.34], [2.73, 2.19, 22.41], [0.43, 3.09, 22.56], [4.16, 5.34, 22.58], [2.74, 10.67, 22.6], [0.6, 11.41, 23.08], [4.44, 9.02, 23.62], [1.52, 0.57, 23.57], [1.78, 9.1, 23.76], [0.15, 13.19, 23.38], [0.14, 4.72, 23.38], [4.29, 0.46, 23.64], [0.51, 15.0, 23.68], [2.75, 16.05, 24.3], [0.74, 6.3, 24.12], [3.0, 7.54, 24.58], [1.97, 3.93, 24.42], [2.0, 12.97, 24.56], [4.68, 4.05, 24.87], [4.65, 12.96, 24.95], [0.22, 9.78, 25.39], [3.74, 10.95, 26.47], [0.08, 1.22, 25.31], [3.42, 2.14, 26.49], [1.49, 16.87, 26.21], [3.01, 12.62, 26.01], [2.98, 3.8, 25.89], [4.38, 8.2, 26.25], [4.24, 16.69, 26.24], [1.61, 8.1, 26.31], [3.38, 5.45, 26.71], [0.19, 6.26, 26.44], [1.47, 12.13, 27.1], [2.89, 14.28, 26.94], [0.16, 15.01, 26.39], [1.39, 3.8, 27.06], [5.39, 3.8, 38.16], [5.39, 6.65, 38.16], [4.02, 5.23, 36.33], [1.29, 5.23, 36.36], [5.39, 3.81, 34.4], [5.39, 6.65, 34.4], [4.02, 5.24, 32.48], [1.27, 5.22, 32.45], [5.33, 3.74, 30.54], [5.38, 6.72, 30.56], [3.84, 5.24, 28.78], [1.12, 5.32, 28.77], [5.39, 9.5, 38.16], [5.39, 12.35, 38.16], [4.02, 10.93, 36.33], [1.29, 10.92, 36.36], [5.39, 9.5, 34.4], [5.39, 12.35, 34.4], [4.06, 10.93, 32.48], [1.31, 10.93, 32.45], [5.44, 9.46, 30.54], [5.41, 12.36, 30.51], [4.05, 10.86, 28.56], [1.26, 10.79, 28.68], [2.66, 6.65, 38.16], [2.66, 9.5, 38.16], [1.29, 8.08, 36.33], [4.02, 8.08, 36.36], [2.65, 6.65, 34.4], [2.65, 9.5, 34.4], [1.28, 8.09, 32.5], [4.02, 8.09, 32.49], [2.64, 6.72, 30.55], [2.72, 9.5, 30.53], [1.59, 8.19, 28.49], [4.27, 8.07, 28.49], [5.39, 15.19, 38.16], [5.39, 0.96, 38.16], [4.02, 16.62, 36.33], [1.29, 16.62, 36.36], [5.39, 15.2, 34.4], [5.39, 0.96, 34.4], [4.02, 16.61, 32.45], [1.28, 16.62, 32.43], [5.41, 15.23, 30.46], [5.33, 0.92, 30.46], [3.83, 16.74, 28.39], [1.16, 16.61, 28.49], [2.66, 12.35, 38.16], [2.66, 15.19, 38.16], [1.29, 13.77, 36.33], [4.02, 13.77, 36.36], [2.65, 12.35, 34.4], [2.65, 15.2, 34.4], [1.3, 13.8, 32.45], [4.04, 13.79, 32.43], [2.71, 12.33, 30.52], [2.68, 15.25, 30.45], [1.47, 13.62, 28.65], [4.17, 13.82, 28.57], [2.66, 0.96, 38.16], [2.66, 3.8, 38.16], [1.29, 2.38, 36.33], [4.02, 2.38, 36.36], [2.65, 0.96, 34.4], [2.65, 3.81, 34.4], [1.25, 2.35, 32.48], [4.0, 2.36, 32.46], [2.62, 0.96, 30.48], [2.59, 3.75, 30.54], [1.25, 2.43, 28.6], [4.02, 2.38, 28.52]], "relaxed_positions_A": [[3.95, 1.25, 6.98], [2.6, 7.65, 7.23], [0.7, 9.06, 6.64], [3.9, 10.59, 7.15], [2.86, 15.9, 7.3], [0.78, 16.94, 7.69], [4.26, 14.31, 7.94], [1.36, 6.09, 7.88], [1.61, 14.32, 8.03], [5.38, 1.45, 7.95], [5.33, 9.98, 7.9], [3.96, 6.14, 8.1], [0.59, 2.97, 7.45], [2.7, 4.42, 8.61], [0.62, 11.4, 8.7], [2.9, 12.71, 8.81], [1.98, 8.91, 8.9], [1.85, 1.68, 9.37], [4.66, 8.85, 9.15], [4.66, 1.55, 9.61], [0.11, 15.01, 9.48], [3.3, 16.39, 9.34], [5.4, 6.49, 9.7], [3.24, 7.25, 10.54], [1.55, 4.79, 10.39], [2.8, 0.76, 10.49], [2.84, 9.03, 10.52], [4.36, 13.39, 10.48], [4.23, 4.69, 10.42], [1.62, 13.36, 10.56], [3.43, 10.75, 10.59], [0.11, 11.79, 11.33], [1.58, 17.01, 11.45], [3.25, 2.13, 11.61], [5.46, 3.14, 11.5], [1.46, 9.11, 11.61], [4.28, 16.8, 11.97], [2.75, 5.55, 12.13], [0.51, 6.68, 12.21], [4.2, 8.82, 12.24], [2.81, 14.09, 12.32], [0.6, 14.98, 12.84], [4.35, 12.48, 13.08], [1.55, 3.98, 13.08], [1.61, 12.45, 13.15], [0.1, 16.74, 13.17], [0.1, 8.21, 13.17], [4.28, 3.95, 13.18], [0.51, 1.45, 13.33], [2.75, 2.34, 13.91], [0.6, 9.81, 13.98], [2.81, 10.82, 14.11], [2.03, 7.6, 14.11], [2.03, 16.65, 14.28], [4.77, 7.45, 14.56], [4.77, 16.5, 14.73], [0.08, 13.28, 14.74], [3.34, 14.29, 14.86], [0.02, 4.67, 14.94], [3.25, 5.56, 15.51], [1.55, 3.07, 15.66], [2.84, 15.89, 15.67], [2.84, 7.36, 15.68], [4.35, 11.65, 15.69], [4.28, 3.03, 15.76], [1.61, 11.63, 15.76], [3.34, 9.12, 16.0], [0.08, 10.01, 16.52], [1.47, 15.28, 16.61], [3.25, 0.34, 16.63], [0.02, 1.39, 16.72], [1.47, 7.28, 16.79], [4.2, 15.07, 17.24], [2.75, 3.87, 17.31], [0.51, 4.92, 17.4], [4.2, 7.06, 17.42], [2.81, 12.34, 17.51], [0.6, 13.22, 18.03], [4.35, 10.72, 18.26], [1.55, 2.23, 18.27], [1.61, 10.7, 18.34], [0.1, 14.98, 18.35], [0.1, 6.46, 18.36], [4.28, 2.2, 18.37], [0.51, 16.78, 18.52], [2.75, 0.59, 19.09], [0.6, 8.05, 19.17], [2.81, 9.07, 19.29], [2.03, 5.85, 19.3], [2.03, 14.9, 19.47], [4.77, 5.7, 19.75], [4.77, 14.74, 19.92], [0.08, 11.52, 19.92], [3.34, 12.54, 20.05], [0.02, 2.92, 20.12], [3.25, 3.81, 20.7], [1.55, 1.31, 20.85], [2.84, 14.14, 20.86], [2.84, 5.61, 20.86], [4.35, 9.9, 20.88], [4.28, 1.28, 20.95], [1.61, 9.87, 20.95], [3.34, 7.37, 21.19], [5.46, 8.26, 21.76], [1.39, 13.55, 21.73], [3.18, 15.73, 21.87], [5.4, 16.74, 21.92], [1.36, 5.42, 21.84], [4.13, 13.39, 22.32], [2.69, 2.23, 22.42], [0.47, 3.11, 22.54], [4.11, 5.32, 22.52], [2.74, 10.69, 22.6], [0.52, 11.42, 22.91], [4.37, 9.05, 23.58], [1.49, 0.58, 23.55], [1.72, 9.13, 23.75], [0.15, 13.16, 23.33], [0.15, 4.78, 23.35], [4.29, 0.46, 23.67], [0.55, 14.98, 23.69], [2.69, 16.03, 24.25], [0.62, 6.44, 23.99], [2.94, 7.55, 24.52], [1.86, 4.08, 24.47], [1.88, 12.82, 24.53], [4.57, 4.07, 24.82], [4.54, 12.92, 24.89], [0.18, 9.77, 25.42], [3.66, 10.93, 26.45], [0.04, 1.23, 25.33], [3.32, 2.18, 26.45], [1.41, 16.81, 26.13], [2.97, 12.62, 25.98], [2.98, 3.87, 25.87], [4.36, 8.16, 26.18], [4.19, 16.76, 26.36], [1.59, 8.13, 26.31], [3.39, 5.53, 26.69], [0.23, 6.22, 26.43], [1.43, 12.14, 27.08], [2.86, 14.3, 26.82], [0.02, 15.02, 26.35], [1.35, 3.91, 27.08], [5.36, 3.85, 38.14], [5.36, 6.7, 38.13], [3.99, 5.28, 36.3], [1.25, 5.28, 36.33], [5.36, 3.86, 34.37], [5.36, 6.7, 34.37], [3.99, 5.29, 32.43], [1.24, 5.28, 32.43], [5.29, 3.78, 30.5], [5.35, 6.79, 30.52], [3.83, 5.29, 28.76], [1.13, 5.37, 28.8], [5.36, 9.55, 38.14], [5.36, 12.4, 38.13], [3.99, 10.98, 36.3], [1.25, 10.97, 36.33], [5.36, 9.55, 34.37], [5.36, 12.4, 34.37], [4.02, 10.98, 32.44], [1.27, 10.98, 32.44], [5.4, 9.51, 30.51], [5.36, 12.4, 30.47], [3.99, 10.9, 28.53], [1.22, 10.85, 28.67], [2.62, 6.7, 38.14], [2.62, 9.55, 38.13], [1.25, 8.13, 36.3], [3.99, 8.13, 36.33], [2.62, 6.7, 34.37], [2.62, 9.55, 34.37], [1.25, 8.14, 32.47], [3.98, 8.14, 32.49], [2.64, 6.8, 30.51], [2.7, 9.54, 30.5], [1.57, 8.23, 28.44], [4.26, 8.14, 28.38], [5.36, 15.24, 38.14], [5.36, 1.01, 38.13], [3.99, 16.67, 36.3], [1.25, 16.67, 36.33], [5.36, 15.25, 34.37], [5.36, 1.01, 34.37], [3.99, 16.66, 32.4], [1.25, 16.67, 32.43], [5.37, 15.28, 30.4], [5.32, 0.99, 30.43], [3.91, 16.78, 28.48], [1.21, 16.65, 28.38], [2.62, 12.4, 38.14], [2.62, 15.24, 38.13], [1.25, 13.82, 36.3], [3.99, 13.82, 36.33], [2.62, 12.4, 34.37], [2.62, 15.25, 34.37], [1.25, 13.84, 32.41], [3.99, 13.84, 32.41], [2.66, 12.38, 30.47], [2.62, 15.28, 30.42], [1.4, 13.67, 28.61], [4.09, 13.82, 28.53], [2.62, 1.01, 38.14], [2.62, 3.85, 38.13], [1.25, 2.43, 36.3], [3.99, 2.43, 36.33], [2.62, 1.01, 34.37], [2.62, 3.86, 34.37], [1.23, 2.41, 32.44], [3.96, 2.41, 32.45], [2.57, 1.0, 30.44], [2.56, 3.79, 30.5], [1.22, 2.49, 28.57], [3.99, 2.47, 28.43]], "largest_force_eV_per_A": 0.03}, "notes_on_the_results": {"warnings": ["The joined cell has rearranged, moving an atom of O in Bi₂MoO₆ by 1.3 Å, and another search could end elsewhere."]}, "run_times": ["structure search with the learned potential PET-MAD and D3 (216 atoms): 1,089 s on 16 vCPUs (AMD EPYC).", "r²SCAN+rVV10 potentials and edges of a bulk crystal in our DFT code (36 atoms): 11 s on 16 vCPUs (AMD EPYC).", "HSE06 band edges of a bulk crystal in our DFT code (36 atoms): 47 s on 60 vCPUs (AMD EPYC).", "r²SCAN+rVV10 relaxation of a slab in our DFT code, 7 runs (72 to 216 atoms): 50 to 3,455 s each on 16 vCPUs (AMD EPYC, Intel Xeon).", "r²SCAN+rVV10 single point of a slab in our DFT code, 3 runs (216 atoms): 314 to 389 s each on 60 vCPUs (AMD EPYC, Intel Xeon).", "r²SCAN+rVV10 single point of a slab in our DFT code, 4 runs (72 to 144 atoms): 24 to 174 s each on 16 vCPUs (AMD EPYC)."]}